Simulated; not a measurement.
{"formula": "Zr4Rh3Au", "space_group": "Imm2", "property": "orbital make-up of the electronic states", "method": {"name": "r²SCAN, with Löwdin's projections of the states", "program": "our DFT code", "known_error": "In our tests on 61 crystals, our DFT code and VASP agreed within 0.05 eV on a centre and 1 point on a share nine times in ten, but another choice of orbitals often changes a share by 10 to 60% of itself, and typically moves a centre by 0.1 eV, or by 0.3 for an early metal's d and 0.7 for a metal's p."}, "notes": ["Our DFT code projects the states on free atoms' orbitals, made orthogonal by Löwdin's method, and our own script averages over energy, so counts and shares are approximate.", "A shell's centre is the mean energy of the middle 80% of its filled states, over all its element's atoms, and its marks are the means around their 10% and 90% points. Its count includes its share of the bonds, so a formally empty shell has one too.", "Energies are from the Fermi level, and states are counted down to −12 eV, or −17 for Zr 4d. A shell may have gaps between its marks, so its centre is a mean and needn't be a level. Weight in a distant band can pull a mark far out, and the centre too.", "Densities of states are of both spins, and are converged to about 5%, except beside narrow peaks and in dips. Those at the Fermi level are averaged over about 0.1 eV, so beside a steep edge they take in its tail.", "The rest of the states lies in shells that aren't named, such as most elements' outer s, or in no orbital, as between the atoms. Most metals' empty p shells aren't projected on, so their neighbours' counts and shares take in part of that weight.", "These states are calculated without spin–orbit coupling, which would split Au 5d."], "values": {"filled_shells": {"Zr 4d": {"electrons_per_atom": 2.9, "centre_eV": -2.38, "lower_mark_eV": -4.9, "upper_mark_eV": -0.3}, "Rh 4d": {"electrons_per_atom": 8.3, "centre_eV": -2.93, "lower_mark_eV": -4.2, "upper_mark_eV": -1.6}, "Au 5d": {"electrons_per_atom": 9.5, "centre_eV": -5.63, "lower_mark_eV": -6.0, "upper_mark_eV": -3.9}}, "states_at_the_fermi_level_per_eV_per_atom": 0.81, "mean_states_per_eV_per_atom_in_ranges_from_the_fermi_level": {"−1.5 to 0 eV": 0.6, "−0.3 to 0 eV": 0.75, "0 to 0.3 eV": 0.62, "0 to 1.5 eV": 0.75}, "shares_at_the_fermi_level_percent": {"Zr 4d": 65, "Rh 4d": 14, "Au 5d": 1, "the rest": 20}, "states_at_the_fermi_level_per_eV_per_atom_of_its_element": {"Zr 4d": 1.06, "Rh 4d": 0.3, "Au 5d": 0.078}}, "structure": {"cell": {"a": 3.347, "b": 8.673, "c": 10.304}, "sites": [["Zr", "2a", 0, 0, 0], ["Zr", "2b", 0, 0.5, 0.0115], ["Zr", "4d", 0, 0.2614, 0.2896], ["Rh", "2a", 0, 0, 0.7377], ["Rh", "4d", 0, 0.2507, 0.5513], ["Au", "2b", 0, 0.5, 0.7346]], "relaxed_in": "r²SCAN", "starting_structure": "a guess, made by putting other elements into another crystal's structure, and relaxing or resizing it with learned potentials"}, "ground_state": {"method": "r²SCAN", "program": "our DFT code", "energy_above_hull_meV_per_atom": 0, "magnetic_order": "none"}, "notes_on_the_results": {"notes": ["Within 1.5 eV of the Fermi level the density of states, per eV and atom and averaged over about 0.1 eV, is highest (1.21) at +1.10 eV. Within 1.5 eV of the Fermi level it is lowest (0.36) at −1.35 eV."]}, "run_times": {"this_property": ["Our DFT code, r²SCAN single point with density of states (8 atoms, 11×11×11 k-mesh, 21×21×21 k-mesh for the density of states): 2.2 min on 16 vCPUs (AMD EPYC)."]}}